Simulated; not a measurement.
{"formula": "Mn5B2As", "space_group": "I4/mcm", "property": "a calculation that gave no result", "of": {"calculation": "magnetocrystalline anisotropy", "settings": {"functional": "r2SCAN", "self-consistent": false}}, "method": {"name": "magnetocrystalline anisotropy, for the crystal as relaxed in r²SCAN", "program": "dft"}, "notes": ["The remaining notes are on the crystal's structure and ground state.", "r²SCAN can give a metal moments that are too large, or that the real one lacks, and can choose the wrong order."], "structure": {"cell": {"a": 5.628, "c": 10.756}, "sites": [["Mn", "4c", 0, 0, 0], ["Mn", "16l", 0.1703, 0.6703, 0.1324], ["B", "8h", 0.3816, 0.8816, 0], ["As", "4a", 0, 0, 0.25]], "relaxed_in": "r²SCAN", "starting_structure": "a guess, made by putting other elements into another crystal's structure, and relaxing or resizing it with learned potentials"}, "ground_state": {"method": "r²SCAN", "program": "dft", "energy_above_hull_meV_per_atom": 79, "magnetic_order": "ferromagnetic"}, "notes_on_the_results": {"notes": ["The anisotropy is not settled, since the spins' response to spin–orbit coupling comes out unstable. An unstable response may be the method's fault, or the calculated collinear order may be no minimum."]}, "run_times": {"this_calculation": ["r²SCAN single point with force-theorem magnetic anisotropy, stopped by an error, 3 runs (16 atoms, 245 k-points, spin-polarised): 40 s to 2.8 min each on 16 vCPUs, summing to 4.4 min."]}}